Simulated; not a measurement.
{"formula": "RaMn2As2", "space_group": "I4/mmm", "property": "orbital make-up of the electronic states", "method": {"name": "r²SCAN+rVV10, with Löwdin's projections of the states", "program": "our DFT code", "known_error": "In our tests on 61 crystals, our DFT code and VASP agreed within 0.05 eV on a centre and 1 point on a share nine times in ten, but another choice of orbitals often changes a share by 10 to 60% of itself, and typically moves a centre by 0.1 eV, or by 0.3 for an early metal's d and 0.7 for a metal's p."}, "notes": ["Our DFT code projects the states on free atoms' orbitals, made orthogonal by Löwdin's method, and our own script averages over energy, so counts and shares are approximate.", "A shell's centre is the mean energy of the middle 80% of its filled states, over all its element's atoms, and its marks are the means around their 10% and 90% points. Its count includes its share of the bonds, so a formally empty shell has one too.", "Energies are from the valence-band top, and states are counted down to −12 eV, or −17 for As 4s and As 4p. A shell may have gaps between its marks, so its centre is a mean and needn't be a level. Weight in a distant band can pull a mark far out, and the centre too.", "The shares of the highest filled and the lowest empty state are means over any states that are degenerate with them. Those within 0.3 eV can differ, since a flatter band nearby can outweigh that state.", "The rest of the states lies in shells that aren't named, such as most elements' outer s, or in no orbital, as between the atoms. Most metals' empty p shells aren't projected on, so their neighbours' counts and shares take in part of that weight.", "The empty d shell of Ra is projected on for the shares, and not for the counts.", "The d shell of Ra is wide enough to take in part of the neighbours' states, so its weight in the filled states can be too high.", "The values leave out spin–orbit coupling.", "The remaining notes are on the crystal's structure and ground state.", "Nearly all the compounds of Ra from which the hull is built are copies of like elements' compounds, so a missing competing phase is likelier than usual.", "Without a U, the gap in r²SCAN+rVV10 of a compound with moments on an open d shell can be several times too narrow.", "r²SCAN+rVV10 can choose the wrong magnetic order, or give one to a crystal that really has none."], "structure": {"cell": {"a": 4.182, "c": 13.655}, "sites": [["Ra", "2a", 0, 0, 0], ["Mn", "4d", 0, 0.5, 0.25], ["As", "4e", 0, 0, 0.3568]], "relaxed_in": "r²SCAN+rVV10", "starting_structure": "a guess, made by putting other elements into another crystal's structure, with its cell estimated from like compounds, by learned potentials and a fit to DFT's volumes"}, "values": {"filled_shells": {"Mn 3d": {"electrons_per_atom": 5.5, "centre_eV": -3.05, "lower_mark_eV": -4.2, "upper_mark_eV": -1.1}, "As 4s": {"electrons_per_atom": 1.8, "centre_eV": -10.72, "lower_mark_eV": -12.0, "upper_mark_eV": -7.6}, "As 4p": {"electrons_per_atom": 4.6, "centre_eV": -2.67, "lower_mark_eV": -4.6, "upper_mark_eV": -0.8}}, "shares_within_0.3_eV_of_the_valence_band_top_percent": {"As 4p": 49, "Mn 3d": 43, "Ra 6d": 5, "the rest": 3}, "shares_within_0.3_eV_of_the_conduction_band_bottom_percent": {"Mn 3d": 54, "Ra 6d": 30, "As 4p": 3, "As 4s": 1, "the rest": 13}, "shares_of_the_highest_filled_state_percent": {"Mn 3d": 52, "As 4p": 45, "Ra 6d": 1, "the rest": 2}, "shares_of_the_lowest_empty_state_percent": {"Ra 6d": 48, "Mn 3d": 35, "As 4p": 1, "the rest": 15}}, "ground_state": {"method": "r²SCAN+rVV10", "program": "our DFT code", "energy_above_hull_meV_per_atom": 0, "magnetic_order": "antiferromagnetic"}, "run_times": {"this_property": ["Our DFT code, r²SCAN+rVV10 single point with density of states, 2 runs (5 atoms, 8×8×8 k-mesh, 14×14×14 k-mesh for the density of states, spin-polarised): 28 to 56 s each on 16 vCPUs.", "Of these, the runs added for the analysis of the shells (methods run: r²SCAN+rVV10) used 15 vCPU-minutes.", "Of these, the runs added for the analysis of the band edges (methods run: r²SCAN+rVV10) used 7.5 vCPU-minutes.", "A calculation may also rest on runs that weren't added for it."]}}